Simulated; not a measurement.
{"material": "R-3c Ti₂O₃(0001) on P6₃/mmc Li₃P(10-10)", "family": "metals on semiconductors and insulators", "design": {"substrate": "Li3P", "film": "Ti2O3", "fit": 1}, "method": "One abrupt interface between two stoichiometric slabs in vacuum, at 0 K, with the film strained to the substrate. Indices are on the axes of each space group's standard setting. Each crystal was relaxed beforehand in r²SCAN+rVV10 in VASP. The learned potential PET-MAD ranked its faces and endings, and with D3 chose the arrangement, and but for magnetic metals and some other magnets set the film's thinning and inner displacements and each slab's far face, which DFT holds as they are. r²SCAN+rVV10 in our DFT code (PAW, 480 eV, dipole correction) relaxed up to 6 Å on each side of the interface, and the same atoms of each slab alone, for up to three pairs of endings. The values are those of the pair with the highest work of separation less the cost of its two cuts, which is the potential's less what the bare slabs gain in DFT. Band edges are those of the unstrained bulk crystals in HSE06, plus any spin–orbit shift from r²SCAN in VASP, lined up by the atoms' potentials in each slab's middle, and followed to the interface along any field there.", "check_against_measurements": {"summary": "The barriers were compared with published measurements on 249 pairs, whatever face was measured and with a pair's two barriers related by its measured gap, and were 0.45 eV off for electrons and 0.53 for holes (root mean square), with the largest misses on wide gaps. Their differences between two substrates under one metal beat predicting none, though for electrons only narrowly without the gaps of over 5 eV, but those between two metals on one substrate didn't: they were 0.44 eV off against 0.38, though 70% of those measured at 0.2 eV or more had the right sign. The works were compared with those of 62 pairs, mostly from liquid drops on ceramics or glass and then raised by 28% (the median by which the solid metals' calculated surface energies exceed their liquids' measured surface tensions), and were 0.76 J/m² too high on average, most of all on nitrides, SiC and diamond, and their differences were worse than predicting none (1.04 against 0.54 J/m²). The dipole is unchecked. Where two metals' barriers were calculated to differ by 0.65 eV or more, the measured difference was typically a third of that, so a ranking of metals is the calculation's, and may not hold in real contacts. The 25 electron barriers that were calculated at 0.6 eV or less, with 1.5 eV or more for holes, were 0.5 eV too low on average. About a fifth of the library was added after this comparison: most of its magnets, ordered alloys and semimetals, every crystal of over 24 atoms, and those with Pr, Nd or a noble gas. Eleven electron barriers with those metals, seven of them Cr's, were then 0.77 eV off, or 0.43 without Cr on BN, which was 2.2 eV too low. Three more were stopped unfinished.", "properties": {"electron barrier": {"bar": "missed, with an error in a change of substrate of 0.63 eV, against a bar of 0.40 and 1.31 for predicting no change", "least_change_taken_as_resolved": "0.65 eV"}, "hole barrier": {"bar": "missed, with an error in a change of substrate of 0.80 eV, against a bar of 0.40 and 1.71 for predicting no change", "least_change_taken_as_resolved": "0.8 eV"}}, "failed": {"a barrier's change between two metals on one substrate": "an error of 0.44 eV, against a bar of 0.40 and 0.38 for predicting no change", "work of separation": "an error in a change of 1.04 J/m², against a bar of 0.45 and 0.54 for predicting no change"}}, "known_limit": "Against measurements of liquid metals on crystals with a gap, this method's works of separation did worse than predicting no change. They are those of ideal, clean faces, and can be many times the measured ones, above all on diamond, SiC and nitrides.", "warnings": ["Nothing tests how far the two crystals would react in time, or whether this interface could be grown. Other faces, endings or oxygen contents can give very different values."], "caution": "Some of these results are doubtful; see the notes after them.", "substrate": {"formula": "Li3P", "space_group": "P6_3/mmc", "lattice_lengths_A": [4.221, 4.221, 7.534], "face": "(10-10)", "cells_in_the_ending": 1, "outer_planes_before_relaxing": "Li, Li₂P at 1.2 Å, Li₂P at 2.4 Å (the cut goes through a plane of Li₂, and leaves it partly filled, with Li)", "on_the_relaxed_bare_face": "each element's outermost atom lies at a depth of 0.0 Å for Li and 1.2 Å for P", "hse06_gap_eV": 1.28, "r2scan_rvv10_gap_without_spin_orbit_coupling_eV": 1.05, "spin_orbit_coupling_included": false, "bare_ionisation_energy_eV": 3.39, "bare_electron_affinity_eV": 2.1}, "film": {"formula": "Ti2O3", "space_group": "R-3c", "lattice_lengths_A": [5.09, 5.09, 13.769], "face": "(0001)", "cells_in_the_ending": 1, "outer_planes_before_relaxing": "Ti, O₃ at 1.0 Å, Ti at 2.0 Å, Ti at 2.3 Å", "on_the_relaxed_bare_face": "each element's outermost atom lies at a depth of 0.0 Å for Ti and 0.5 Å for O", "note": "The lattice lengths are the unstrained crystal's, and the bare levels the strained film's.", "bare_work_function_eV": 3.51}, "fit": "3 cells of Ti₂O₃(0001) on 2 of Li₃P(10-10), with [1-100] along [1-210], in 63.6 Å² and 202 atoms; the film is strained by −1.3% and −4.2% in the plane and +3.7% along its normal", "values": {"electron_barrier_eV": -0.4, "hole_barrier_eV": 1.69, "work_of_separation_J_per_m2": 1.61, "shortest_distance_across_A": 1.9, "interface_dipole_eV": 1.81}, "standard_errors": {"electron_barrier_eV": 0.4, "hole_barrier_eV": 0.4, "interface_dipole_eV": 0.4}, "definitions": {"electron_barrier_eV": "The substrate's conduction edge less the Fermi level.", "hole_barrier_eV": "The Fermi level less the substrate's valence edge.", "work_of_separation_J_per_m2": "The energy to part the interface into two relaxed slabs, with the film still strained.", "shortest_distance_across_A": "The shortest distance between an atom of the substrate and one of the film.", "interface_dipole_eV": "How far joining raises the film's levels against the substrate's, from where a common vacuum level puts them.", "standard_errors": "Rough allowances for tied endings, a field in a slab, charge in r²SCAN's bands or a semimetal's gap on the k-mesh. They aren't statistical, and leave out the method's own error."}, "search": ["the learned potential PET-MAD, with D3's dispersion, relaxed 32 placings, and has a work of separation of 1.92 J/m² for this one", "Li₃P ends, before relaxing and in one cell of its face, in Li, Li₂P at 1.2 Å, Li₂P at 2.4 Å (the cut goes through a plane of Li₂, and leaves it partly filled, with Li)", "Ti₂O₃ ends, before relaxing and in one cell of its face, in Ti, O₃ at 1.0 Å, Ti at 2.0 Å, Ti at 2.3 Å"], "other_endings": [], "bonding": "shortest distance across 1.90 Å (O–Li, the film's atom first); contacts within 1.17 times their covalent radii and 0.7 Å of both atoms' shortest: O–Li 15.7 per nm² at 1.90–2.09 Å, Ti–P 4.7 per nm² at 2.45–2.61 Å, Ti–Li 1.6 per nm² at 3.00 Å", "structure": {"cell_A": [[-8.442, 0.0, 0.0], [-4.221, -7.534, 0.0], [0.0, 0.0, 53.76]], "symbols": "Li Li Li P Li Li P Li Li Li Li P Li Li P Li Li Li Li P Li Li P Li Li Li Li P Li Li P Li Li Li Li P Li Li P Li Li Li Li P Li Li P Li Li Li Li P Li Li P Li Li Li Li P Li Li P Li Li Li Li P Li Li P Li Li Li Li P Li Li P Li Li Li Li P Li Li P Li Li Li Li P Li Li P Li Li Li Li P Li Li P Li Li Li Li P Li Li P Li Ti O O O Ti Ti O O O Ti Ti O O O Ti Ti O O O Ti Ti O O O Ti Ti O O O Ti Ti O O O Ti Ti O O O Ti Ti O O O Ti Ti O O O Ti Ti O O O Ti Ti O O O Ti Ti O O O Ti Ti O O O Ti Ti O O O Ti Ti O O O Ti Ti O O O Ti Ti O O O Ti", "substrate_atoms": 112, "positions_from_the_learned_potential_A": [[-6.33, -1.88, 7.25], [-4.22, -4.33, 8.52], [-4.22, -6.98, 8.52], [-4.22, -1.89, 8.46], [-6.33, -3.13, 9.65], [-6.33, -0.64, 9.66], [-6.33, -5.65, 9.52], [-8.44, -1.89, 10.87], [-8.44, -5.66, 10.83], [-6.33, -4.4, 12.06], [-6.33, -6.9, 12.06], [-6.33, -1.88, 12.08], [-8.44, -3.13, 13.27], [-8.44, -0.63, 13.27], [-8.44, -5.65, 13.27], [-6.33, -1.88, 14.49], [-6.33, -5.65, 14.49], [-4.22, -4.4, 15.71], [-4.22, -6.9, 15.71], [-4.22, -1.88, 15.71], [-6.33, -3.13, 16.93], [-6.33, -0.63, 16.93], [-6.33, -5.65, 16.93], [-8.44, -1.88, 18.15], [-8.44, -5.65, 18.15], [-6.33, -4.4, 19.36], [-6.33, -6.9, 19.36], [-6.33, -1.88, 19.36], [-8.44, -3.13, 20.58], [-8.44, -0.63, 20.58], [-8.44, -5.65, 20.58], [-6.33, -1.88, 21.8], [-6.33, -5.65, 21.8], [-4.22, -4.4, 23.02], [-4.22, -6.9, 23.02], [-4.22, -1.88, 23.02], [-6.33, -3.13, 24.24], [-6.33, -0.63, 24.24], [-6.33, -5.65, 24.24], [-8.44, -1.88, 25.46], [-8.44, -5.65, 25.46], [-6.33, -4.4, 26.68], [-6.33, -6.9, 26.68], [-6.33, -1.88, 26.68], [-8.5, -3.12, 27.94], [-8.35, -0.67, 27.83], [-8.43, -5.7, 27.88], [-6.3, -1.96, 29.33], [-6.34, -5.78, 28.97], [-4.45, -4.44, 30.16], [-4.25, -6.97, 30.18], [-4.27, -1.96, 30.92], [-6.83, -3.49, 32.27], [-6.93, -0.46, 31.9], [-6.21, -5.93, 31.33], [-8.23, -6.45, 32.83], [-2.1, -1.88, 7.25], [-8.44, -4.33, 8.52], [-8.44, -6.98, 8.52], [-8.44, -1.89, 8.46], [-2.11, -3.13, 9.65], [-2.11, -0.64, 9.66], [-10.55, -5.65, 9.52], [-4.22, -1.89, 10.87], [-4.22, -5.66, 10.83], [-10.55, -4.4, 12.06], [-10.55, -6.9, 12.06], [-2.11, -1.88, 12.08], [-4.22, -3.13, 13.27], [-4.22, -0.63, 13.27], [-4.22, -5.65, 13.27], [-2.11, -1.88, 14.49], [-10.55, -5.65, 14.49], [-8.44, -4.4, 15.71], [-8.44, -6.9, 15.71], [-8.44, -1.88, 15.71], [-2.11, -3.13, 16.93], [-2.11, -0.63, 16.93], [-10.55, -5.65, 16.93], [-4.22, -1.88, 18.15], [-4.22, -5.65, 18.15], [-10.55, -4.4, 19.36], [-10.55, -6.9, 19.36], [-2.11, -1.88, 19.36], [-4.22, -3.13, 20.58], [-4.22, -0.63, 20.58], [-4.22, -5.65, 20.58], [-2.11, -1.88, 21.8], [-10.55, -5.65, 21.8], [-8.44, -4.4, 23.02], [-8.44, -6.9, 23.02], [-8.44, -1.88, 23.02], [-2.11, -3.13, 24.24], [-2.11, -0.63, 24.24], [-10.55, -5.65, 24.24], [-4.22, -1.88, 25.46], [-4.22, -5.65, 25.46], [-10.55, -4.4, 26.68], [-10.55, -6.9, 26.68], [-2.11, -1.88, 26.68], [-4.19, -3.16, 27.71], [-4.29, -0.59, 27.59], [-4.21, -5.64, 27.89], [-2.15, -1.37, 29.13], [-10.54, -5.68, 29.01], [-8.31, -4.48, 30.21], [-8.51, -7.02, 30.27], [-8.48, -1.94, 30.36], [-2.11, -3.24, 30.6], [-1.83, -1.08, 31.92], [-10.36, -5.49, 31.35], [-3.87, -4.26, 32.6], [-4.06, -4.1, 46.51], [-6.81, -2.39, 45.88], [-4.09, -2.39, 45.97], [-9.73, -7.48, 45.91], [-11.16, -6.55, 44.82], [-5.37, -1.53, 44.69], [-5.5, -3.17, 43.58], [-4.02, -5.71, 43.5], [-2.59, -3.08, 43.55], [-4.01, -4.0, 42.49], [-11.05, -6.48, 42.23], [-5.35, -4.78, 41.16], [-11.1, -4.78, 41.18], [-4.0, -2.42, 41.17], [-5.41, -1.47, 40.12], [-4.01, -3.98, 39.83], [-4.07, -0.67, 38.8], [-6.75, -0.67, 38.78], [-5.41, -3.03, 38.79], [-11.1, -6.5, 37.69], [-5.43, -1.48, 37.5], [-3.93, -2.29, 36.5], [-5.4, -4.74, 36.49], [-11.05, -4.94, 36.37], [-3.97, -3.86, 35.28], [-11.04, -6.69, 35.04], [-2.6, -3.23, 33.83], [-5.38, -3.4, 33.81], [-3.91, -5.61, 34.03], [-4.92, -1.66, 33.32], [-8.28, -1.58, 46.51], [-6.81, -7.41, 45.88], [-12.54, -7.41, 45.97], [-5.51, -4.97, 45.91], [-6.94, -4.04, 44.82], [-5.37, -6.55, 44.69], [-1.28, -0.66, 43.58], [-8.24, -3.2, 43.5], [-6.81, -0.57, 43.55], [-8.23, -1.49, 42.49], [-6.83, -3.97, 42.23], [-9.57, -2.27, 41.16], [-6.88, -2.27, 41.18], [-12.44, -7.44, 41.17], [-5.41, -6.49, 40.12], [-8.23, -1.47, 39.83], [-4.07, -5.69, 38.8], [-6.75, -5.69, 38.78], [-1.19, -0.52, 38.79], [-6.8, -3.97, 37.75], [-5.33, -6.47, 37.44], [-12.41, -7.37, 36.32], [-9.63, -2.3, 36.31], [-6.81, -2.35, 36.37], [-8.1, -1.46, 35.06], [-6.73, -3.93, 35.17], [-6.56, -0.78, 33.81], [-1.15, -0.77, 33.81], [-8.09, -3.23, 33.81], [-5.42, -6.48, 33.48], [-8.28, -6.61, 46.51], [-11.03, -4.9, 45.88], [-8.31, -4.9, 45.97], [-9.73, -2.46, 45.91], [-2.72, -1.53, 44.82], [-9.59, -4.04, 44.69], [-9.72, -5.68, 43.58], [-4.02, -0.68, 43.5], [-6.81, -5.59, 43.55], [-8.23, -6.51, 42.49], [-2.61, -1.46, 42.23], [-9.57, -7.29, 41.16], [-6.88, -7.29, 41.18], [-8.22, -4.93, 41.17], [-9.63, -3.98, 40.12], [-8.23, -6.5, 39.83], [-8.29, -3.18, 38.8], [-2.53, -3.18, 38.78], [-9.63, -5.54, 38.79], [-2.53, -1.5, 37.73], [-9.68, -3.97, 37.42], [-8.13, -4.78, 36.45], [-9.67, -7.32, 36.43], [-6.77, -7.49, 36.45], [-8.17, -6.51, 35.54], [-2.63, -1.61, 35.08], [-6.79, -5.73, 34.36], [-9.43, -5.69, 34.24], [-3.85, -0.37, 34.08], [-9.59, -4.17, 33.28]], "relaxed_positions_A": [[-6.33, -1.88, 7.25], [-4.22, -4.33, 8.52], [-4.22, -6.98, 8.52], [-4.22, -1.89, 8.46], [-6.33, -3.13, 9.65], [-6.33, -0.64, 9.66], [-6.33, -5.65, 9.52], [-8.44, -1.89, 10.87], [-8.44, -5.66, 10.83], [-6.33, -4.4, 12.06], [-6.33, -6.9, 12.06], [-6.33, -1.88, 12.08], [-8.44, -3.13, 13.27], [-8.44, -0.63, 13.27], [-8.44, -5.65, 13.27], [-6.33, -1.88, 14.49], [-6.33, -5.65, 14.49], [-4.22, -4.4, 15.71], [-4.22, -6.9, 15.71], [-4.22, -1.88, 15.71], [-6.33, -3.13, 16.93], [-6.33, -0.63, 16.93], [-6.33, -5.65, 16.93], [-8.44, -1.88, 18.15], [-8.44, -5.65, 18.15], [-6.33, -4.4, 19.36], [-6.33, -6.9, 19.36], [-6.33, -1.88, 19.36], [-8.44, -3.13, 20.58], [-8.44, -0.63, 20.58], [-8.44, -5.65, 20.58], [-6.33, -1.88, 21.8], [-6.33, -5.65, 21.8], [-4.22, -4.4, 23.02], [-4.22, -6.9, 23.02], [-4.22, -1.88, 23.02], [-6.33, -3.13, 24.24], [-6.33, -0.63, 24.24], [-6.33, -5.65, 24.24], [-8.44, -1.88, 25.46], [-8.44, -5.65, 25.46], [-6.33, -4.4, 26.68], [-6.33, -6.9, 26.68], [-6.33, -1.88, 26.68], [-8.53, -3.13, 28.0], [-8.34, -0.68, 27.87], [-8.41, -5.71, 27.87], [-6.29, -1.97, 29.39], [-6.31, -5.77, 29.01], [-4.42, -4.47, 30.21], [-4.22, -6.97, 30.22], [-4.26, -1.98, 30.87], [-6.8, -3.55, 32.39], [-6.93, -0.48, 31.99], [-6.16, -5.96, 31.37], [-8.15, -6.41, 32.93], [-2.1, -1.88, 7.25], [-8.44, -4.33, 8.52], [-8.44, -6.98, 8.52], [-8.44, -1.89, 8.46], [-2.11, -3.13, 9.65], [-2.11, -0.64, 9.66], [-10.55, -5.65, 9.52], [-4.22, -1.89, 10.87], [-4.22, -5.66, 10.83], [-10.55, -4.4, 12.06], [-10.55, -6.9, 12.06], [-2.11, -1.88, 12.08], [-4.22, -3.13, 13.27], [-4.22, -0.63, 13.27], [-4.22, -5.65, 13.27], [-2.11, -1.88, 14.49], [-10.55, -5.65, 14.49], [-8.44, -4.4, 15.71], [-8.44, -6.9, 15.71], [-8.44, -1.88, 15.71], [-2.11, -3.13, 16.93], [-2.11, -0.63, 16.93], [-10.55, -5.65, 16.93], [-4.22, -1.88, 18.15], [-4.22, -5.65, 18.15], [-10.55, -4.4, 19.36], [-10.55, -6.9, 19.36], [-2.11, -1.88, 19.36], [-4.22, -3.13, 20.58], [-4.22, -0.63, 20.58], [-4.22, -5.65, 20.58], [-2.11, -1.88, 21.8], [-10.55, -5.65, 21.8], [-8.44, -4.4, 23.02], [-8.44, -6.9, 23.02], [-8.44, -1.88, 23.02], [-2.11, -3.13, 24.24], [-2.11, -0.63, 24.24], [-10.55, -5.65, 24.24], [-4.22, -1.88, 25.46], [-4.22, -5.65, 25.46], [-10.55, -4.4, 26.68], [-10.55, -6.9, 26.68], [-2.11, -1.88, 26.68], [-4.17, -3.15, 27.8], [-4.31, -0.61, 27.67], [-4.2, -5.65, 27.87], [-2.17, -1.31, 29.2], [-10.51, -5.65, 29.03], [-8.28, -4.5, 30.3], [-8.51, -7.04, 30.37], [-8.49, -1.95, 30.35], [-2.1, -3.26, 30.66], [-1.87, -1.08, 31.98], [-10.37, -5.51, 31.36], [-3.91, -4.27, 32.66], [-4.06, -4.1, 46.54], [-6.8, -2.4, 45.91], [-4.09, -2.39, 45.99], [-9.72, -7.49, 45.93], [-11.16, -6.56, 44.84], [-5.37, -1.53, 44.72], [-5.5, -3.18, 43.61], [-4.02, -5.71, 43.53], [-2.59, -3.08, 43.57], [-4.01, -4.01, 42.52], [-11.05, -6.49, 42.25], [-5.34, -4.79, 41.18], [-11.1, -4.79, 41.2], [-4.0, -2.43, 41.19], [-5.4, -1.47, 40.15], [-4.0, -3.99, 39.86], [-4.07, -0.67, 38.82], [-6.75, -0.67, 38.8], [-5.41, -3.03, 38.81], [-11.03, -6.49, 37.79], [-5.45, -1.49, 37.49], [-3.91, -2.26, 36.55], [-5.44, -4.74, 36.51], [-11.04, -4.95, 36.43], [-3.97, -3.87, 35.33], [-11.1, -6.67, 35.06], [-2.65, -3.21, 33.84], [-5.39, -3.43, 33.86], [-3.9, -5.51, 34.1], [-4.92, -1.69, 33.38], [-8.28, -1.59, 46.54], [-6.8, -7.42, 45.91], [-12.53, -7.41, 45.99], [-5.5, -4.98, 45.93], [-6.94, -4.05, 44.84], [-5.37, -6.56, 44.72], [-1.28, -0.67, 43.61], [-8.24, -3.2, 43.53], [-6.81, -0.57, 43.57], [-8.23, -1.49, 42.52], [-6.83, -3.98, 42.25], [-9.56, -2.28, 41.18], [-6.88, -2.28, 41.2], [-12.44, -7.45, 41.19], [-5.4, -6.5, 40.15], [-8.23, -1.48, 39.86], [-4.07, -5.69, 38.82], [-6.75, -5.69, 38.8], [-1.19, -0.52, 38.81], [-6.8, -3.97, 37.8], [-5.38, -6.46, 37.48], [-12.38, -7.33, 36.44], [-9.66, -2.3, 36.36], [-6.8, -2.37, 36.36], [-8.12, -1.36, 35.08], [-6.78, -3.98, 35.2], [-6.54, -0.82, 33.84], [-1.2, -0.86, 33.85], [-8.1, -3.24, 33.87], [-5.34, -6.54, 33.6], [-8.28, -6.61, 46.54], [-11.02, -4.91, 45.91], [-8.31, -4.9, 45.99], [-9.72, -2.47, 45.93], [-2.72, -1.54, 44.84], [-9.59, -4.04, 44.72], [-9.72, -5.69, 43.61], [-4.02, -0.69, 43.53], [-6.81, -5.6, 43.57], [-8.23, -6.52, 42.52], [-2.61, -1.46, 42.25], [-9.56, -7.3, 41.18], [-6.88, -7.3, 41.2], [-8.22, -4.94, 41.19], [-9.62, -3.98, 40.15], [-8.23, -6.5, 39.86], [-8.29, -3.18, 38.82], [-2.53, -3.18, 38.8], [-9.63, -5.54, 38.81], [-2.54, -1.49, 37.8], [-9.69, -3.95, 37.43], [-8.14, -4.8, 36.5], [-9.71, -7.32, 36.46], [-6.76, -7.49, 36.49], [-8.18, -6.54, 35.59], [-2.66, -1.61, 35.11], [-6.8, -5.75, 34.37], [-9.46, -5.72, 34.29], [-3.83, -0.38, 34.1], [-9.62, -4.17, 33.36]], "largest_force_eV_per_A": 0.076}, "notes_on_the_results": {"warnings": ["Li₃P's bare levels, and so the dipole, are those of its partly filled plane, and may be far from a real surface's. So may the line-up, where the crystals hardly bond.", "The Fermi level has reached r²SCAN's own conduction band, whose carriers hold it back, so the barriers are less sure. The edges are read just behind the relaxed atoms.", "A negative barrier's size isn't reliable, since the edges were corrected after the charge had settled, and the k-mesh misses the band's extremum. It means that there is little or no barrier, and that the other is about the gap.", "The joined cell has rearranged, moving an atom of Li in Li₃P by 1.4 Å, and another search could end elsewhere."]}, "run_times": ["structure search with the learned potential PET-MAD and D3 (202 atoms): 399 s on 16 vCPUs (AMD EPYC).", "r²SCAN+rVV10 potentials and edges of a bulk crystal in our DFT code (8 atoms): 4 s on 16 vCPUs (AMD EPYC).", "HSE06 band edges of a bulk crystal in our DFT code (8 atoms): 5 s on 16 vCPUs (AMD EPYC).", "r²SCAN+rVV10 relaxation of a slab in our DFT code, 3 runs (90 to 202 atoms): 47 to 915 s each on 16 vCPUs (Intel Xeon).", "r²SCAN+rVV10 single point of a slab in our DFT code, 3 runs (90 to 202 atoms): 56 to 405 s each on 16 vCPUs (AMD EPYC, Intel Xeon)."]}